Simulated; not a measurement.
{"formula": "La2CuP2O", "space_group": "C2/m", "property": "effective masses", "method": {"name": "r²SCAN without spin–orbit coupling or phonons, as the bare bands' conductivity masses, averaged over each edge's carriers at 300 K", "program": "The DFT code and BoltzTraP2 26.3.1", "known_error": "Our tests don't cover masses that fail their checks, or that are from a gap under 0.1 eV."}, "notes": ["Carrier masses, by BoltzTraP2 on the DFT code's bands in r²SCAN without spin–orbit coupling, whose gap is 0.07 eV. They are averaged over the carriers in all of a band edge's valleys at 300 K, with one relaxation time. Below, k is in the reciprocal axes of the conventional cell. The figures in these notes are only a guide, and aren't given as values.", "The remaining notes are on the crystal's structure and ground state.", "r²SCAN puts Cu's and Ag's filled d levels too high, so such a compound's gap is typically 0.6 to 1.1 eV too narrow, and can close."], "caution": "Some of these results are doubtful; see the notes after them.", "structure": {"cell": {"a": 15.122, "b": 4.153, "c": 10.043, "beta": 129.88}, "sites": [["La", "4i", 0.1287, 0, 0.4516], ["La", "4i", 0.173, 0, 0.1131], ["Cu", "4i", 0.4056, 0, 0.1897], ["P", "4i", 0.1437, 0, 0.7737], ["P", "4i", 0.4651, 0, 0.8632], ["O", "4i", 0.2776, 0, 0.424]], "relaxed_in": "r²SCAN", "starting_structure": "a guess, made by putting other elements into another crystal's structure, and relaxing or resizing it with learned potentials"}, "values": {"electron_mass_mₑ": null, "hole_mass_mₑ": null}, "ground_state": {"method": "r²SCAN", "program": "dft", "energy_above_hull_meV_per_atom": 0, "magnetic_order": "none"}, "notes_on_the_results": {"notes": ["Electrons, whose edge lies at a point near k = (0.32, 0, −0.4): 0.18 mₑ at 2° from a, 0.40 along b and 1.33 at 2° from the normal to the ab plane, with a harmonic mean of 0.34. Their density-of-states mass, with all bands and valleys, is 0.66 mₑ. At the edge's own wavevector, the next band lies 0.99 eV higher. Among the states within 0.1 eV of the edge, that vertical distance falls to about 0.79 eV.", "Holes, whose edge lies at a point near k = (0.19, 0, 0.1): 0.24 mₑ along b, 0.92 along [10−1] and 7.44 at 20° from the normal to the ab plane, with a harmonic mean of 0.55. Their density-of-states mass, with all bands and valleys, is 1.44 mₑ. At the edge's own wavevector, the next band lies 0.47 eV lower. Among the states within 0.1 eV of the edge, that vertical distance falls to about 0.38 eV.", "With a gap under 0.1 eV the masses are unsure, since a slight error in the levels could close it, or change a light mass greatly."]}, "run_times": {"this_property": ["r²SCAN single point with band energies, 5 runs (12 atoms, 96 k-points): from 13 s (bands at 73 k-points) to 21 s (bands at 320 k-points) on 16 vCPUs (AMD EPYC), summing to 85 s.", "r²SCAN single point with band energies (12 atoms, 96 k-points, bands at 2 k-points): 18 s on 4 vCPUs (AMD EPYC).", "BoltzTraP2, band interpolation and Boltzmann transport (12 atoms, 3 bands, 564 irreducible k-points): 6 s on 4 vCPUs (Intel Xeon).", "Together these used 24 vCPU-minutes."]}}